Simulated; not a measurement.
{"formula": "La2S6O21", "space_group": "P-1", "property": "elastic stiffness", "method": {"name": "r²SCAN, from the stresses under strains of about 1% with the atoms relaxed, at 0 K", "program": "dft", "known_error": "In our tests of r²SCAN on semiconductors and insulators without moments, the bulk modulus was typically 6% from the measured one (167 crystals), and the shear modulus 4%, mostly too high (57)."}, "notes": ["The constants are the independent ones, in Voigt's notation, with x along a and y in the plane of a and b.", "The first three moduli are a polycrystal's, as Hill's means of Reuss's and Voigt's bounds, and they give the sound speeds and the Debye temperature. The hydrostatic bulk modulus is a single crystal's, in the limit of zero pressure. The minimum conductivity is Cahill's estimate of what vibrations alone would carry in the same solid fully disordered, at high temperature, and isn't the crystal's.", "An elastically stable crystal can still have unstable vibrations.", "The remaining notes are on the crystal's structure and ground state.", "The gap in r²SCAN is typically 20 to 30% too narrow, by our tests."], "values": {"bulk_modulus_GPa": 38.2, "shear_modulus_GPa": 19.7, "young_modulus_GPa": 50.4, "poisson_ratio": 0.28, "elastically_stable": true, "elastic_constants_GPa": {"C11": 72.7, "C12": 31.6, "C13": 22.2, "C22": 79.8, "C23": 29.2, "C33": 52.0, "C44": 24.4, "C55": 19.5, "C66": 20.2, "C14": 0.9, "C15": -3.7, "C16": -1.6, "C24": -5.4, "C25": -3.1, "C26": -1.3, "C34": -7.8, "C35": -8.4, "C36": -1.9, "C45": -4.0, "C46": -4.7, "C56": 3.0}, "density_g_per_cm3": 3.25, "hydrostatic_bulk_modulus_GPa": 35.2, "bulk_modulus_bounds_GPa": [35.2, 41.2], "shear_modulus_bounds_GPa": [18.5, 20.9], "universal_anisotropy_index": 0.83, "bulk_over_shear_modulus": 1.94, "young_moduli_along_x_y_z_GPa": [56.5, 57.3, 34.2], "linear_compressibilities_along_x_y_z_per_TPa": [7.16, 4.63, 16.6], "longitudinal_sound_speed_km_per_s": 4.45, "transverse_sound_speed_km_per_s": 2.46, "mean_sound_speed_km_per_s": 2.74, "debye_temperature_K": 337, "minimum_lattice_thermal_conductivity_W_per_m_K": 0.89}, "structure": {"cell": {"a": 6.745, "b": 10.611, "c": 11.671, "alpha": 91.4, "beta": 97.29, "gamma": 95.63}, "sites": [["La", "2i", 0.1085, 0.0968, 0.2622], ["La", "2i", 0.3224, 0.4115, 0.7239], ["S", "2i", 0.0929, 0.8157, 0.4531], ["S", "2i", 0.146, 0.4452, 0.2331], ["S", "2i", 0.1829, 0.1643, 0.9381], ["S", "2i", 0.1947, 0.6725, 0.9121], ["S", "2i", 0.4215, 0.076, 0.7772], ["S", "2i", 0.4591, 0.7016, 0.542], ["O", "2i", -0.0102, 0.917, 0.1171], ["O", "2i", -0.0068, 0.4997, 0.6998], ["O", "2i", 0.0324, 0.4164, 0.1061], ["O", "2i", 0.0452, 0.81, 0.5701], ["O", "2i", 0.0614, 0.2466, 0.6326], ["O", "2i", 0.1682, 0.9407, 0.4203], ["O", "2i", 0.166, 0.7772, 0.8354], ["O", "2i", 0.2051, 0.1683, 0.0623], ["O", "2i", 0.2077, 0.2883, 0.8886], ["O", "2i", 0.2054, 0.3259, 0.2773], ["O", "2i", 0.2212, 0.7029, 0.0324], ["O", "2i", 0.2389, 0.0105, 0.716], ["O", "2i", 0.2729, 0.7275, 0.4435], ["O", "2i", 0.3173, 0.5326, 0.2162], ["O", "2i", 0.3284, 0.5854, 0.8731], ["O", "2i", 0.3793, 0.0942, 0.9116], ["O", "2i", 0.3679, 0.6214, 0.6235], ["O", "2i", 0.4219, 0.3653, 0.5301], ["O", "2i", 0.4097, -0.0022, 0.2095], ["O", "2i", 0.4481, 0.1765, 0.4115], ["O", "2i", 0.469, 0.2024, 0.7377]], "relaxed_in": "r²SCAN", "starting_structure": "a guess, made by putting other elements into another crystal's structure, and relaxing or resizing it with learned potentials"}, "ground_state": {"method": "r²SCAN", "program": "dft", "energy_above_hull_meV_per_atom": 0, "magnetic_order": "none"}, "run_times": {"this_property": ["r²SCAN relaxation in a fixed cell for the elastic constants, 13 runs (58 atoms, 30 k-points): from 46 s (8 steps) to 3.1 min (9 steps) on 16 vCPUs, summing to 24 min."]}}